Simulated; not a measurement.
{"material": "amorphous Ge₃₅Sb₁₂S₅₃", "family": "chalcogenide glasses", "design": {"Ge": 35, "As": 0, "Sb": 12, "Si": 0, "Ga": 0, "chalcogens": {"S": 100}}, "nominal_atomic_percent": {"Ge": 35, "Sb": 12, "S": 53.0}, "method": "One small cell of this glass, which a learned potential quenched from the melt. r²SCAN-D3 in the DFT code relaxed the atoms without spin, in a cell whose volume the potential had set, and HSE06 was run on the result. A gap lies between a cell's highest filled and lowest empty levels at Γ. The gap without tail states leaves about four orbitals per hundred atoms out of each band. The formation energy is from the elements' crystals, with no correction. The quench is many orders of magnitude faster than any real melt's, and the glass has no hydrogen or pores, so a deposited film may be denser or lighter. This composition may crystallise or unmix when it is really melted. In tests r²SCAN-D3 lowered the potential's resting cells by 20 to 75 meV/atom, so the potential's structures are approximate.", "check_against_measurements": "None of these values has been checked against measurements.", "atoms_in_the_cell": {"Ge": 28, "S": 42, "Sb": 10}, "shows_crystalline_order": false, "formation_energy_ev_per_atom": -0.184, "r2scan_gap_ev": 0.776, "r2scan_gap_without_tail_states_ev": 1.605, "hse06_gap_ev": 1.133, "hse06_gap_without_tail_states_ev": 2.006, "relaxation": {"converged": true, "steps": 22, "energy_change_ev": -2.671, "largest_force_left_ev_per_angstrom": 0.031}, "structure_from_the_learned_potential": {"cubic_cell_side_angstrom": 12.799, "positions_angstrom": {"Ge": [[5.033, 5.759, 12.129], [12.122, 10.858, 9.361], [3.722, 0.745, 2.926], [10.809, 0.678, 4.477], [12.372, 11.632, 6.937], [2.653, 6.568, 12.632], [2.577, 4.98, 6.523], [6.802, 7.795, 1.202], [6.23, 4.331, 10.347], [1.815, 3.013, 1.22], [9.532, 4.418, 5.196], [5.642, 2.286, 3.222], [5.894, 1.886, 9.898], [4.788, 9.683, 10.996], [8.305, 5.358, 9.332], [12.165, 2.203, 7.411], [9.799, 7.033, 2.814], [8.38, 0.67, 3.225], [2.652, 5.897, 3.314], [5.926, 11.924, 4.814], [6.178, 11.488, 8.216], [0.376, 0.162, 12.332], [1.708, 8.242, 9.693], [4.868, 4.676, 3.363], [3.823, 0.88, 12.304], [2.496, 8.441, 3.146], [5.311, 9.849, 1.888], [3.682, 1.329, 8.729]], "S": [[3.884, 2.968, 0.352], [3.305, 12.22, 1.107], [1.139, 5.178, 4.766], [3.868, 8.255, 9.368], [5.971, 5.614, 1.48], [1.074, 6.512, 10.992], [11.499, 2.78, 5.203], [5.879, 0.418, 11.628], [1.014, 10.116, 10.78], [6.982, 11.398, 2.908], [10.014, 4.856, 2.936], [11.748, 8.158, 2.795], [6.169, 7.739, 11.766], [3.98, 11.884, 8.287], [0.033, 2.427, 0.076], [3.722, 12.148, 4.696], [2.284, 0.816, 10.712], [7.301, 2.08, 1.759], [4.87, 5.058, 8.656], [6.772, 10.056, 9.775], [1.865, 2.043, 3.206], [8.351, 7.925, 4.271], [6.617, 10.416, 6.287], [9.016, 7.513, 0.764], [8.986, 2.234, 11.729], [10.799, 10.868, 0.375], [2.784, 8.607, 0.767], [1.424, 5.29, 1.408], [6.839, 1.231, 5.058], [10.453, 9.441, 9.97], [11.637, 0.178, 10.229], [4.673, 8.786, 3.801], [3.736, 3.03, 5.948], [6.0, 5.612, 5.05], [10.264, 12.266, 6.324], [9.492, 3.67, 8.353], [7.869, 6.93, 7.758], [0.723, 7.996, 7.698], [11.077, 6.21, 5.953], [0.943, 0.626, 6.882], [9.826, 5.691, 10.973], [0.423, 10.383, 5.27]], "Sb": [[9.123, 12.756, 10.827], [10.755, 3.412, 10.52], [7.804, 0.812, 8.377], [9.558, 8.164, 6.421], [11.949, 6.226, 8.367], [0.05, 11.926, 3.395], [1.039, 4.039, 8.533], [11.504, 8.786, 12.102], [5.901, 3.843, 6.764], [10.535, 10.315, 2.754]]}}, "structure_relaxed_by_dft": {"cubic_cell_side_angstrom": 12.799, "positions_angstrom": {"Ge": [[5.308, 5.757, 12.266], [12.071, 10.59, 9.41], [3.751, 0.96, 2.964], [10.661, 0.415, 4.473], [12.365, 11.509, 7.064], [2.861, 6.426, 12.571], [2.382, 5.381, 6.701], [6.783, 7.958, 0.969], [6.091, 4.158, 10.492], [1.74, 2.97, 1.226], [9.684, 4.15, 5.0], [5.649, 2.548, 3.059], [5.842, 1.709, 9.933], [4.61, 10.231, 10.282], [8.262, 5.227, 9.717], [11.824, 2.056, 7.473], [9.939, 7.01, 2.827], [8.308, 0.926, 2.298], [2.554, 6.061, 3.383], [6.101, 12.112, 4.507], [6.465, 11.619, 8.03], [0.395, 12.74, 12.361], [1.769, 8.111, 9.632], [4.458, 4.519, 4.076], [3.827, 0.737, 12.319], [2.48, 8.636, 2.934], [5.229, 10.011, 1.431], [3.566, 1.3, 8.705]], "S": [[3.701, 2.91, 0.158], [3.126, 12.346, 1.274], [1.042, 5.307, 4.792], [3.799, 8.429, 8.977], [6.096, 5.83, 1.558], [1.4, 6.273, 10.867], [11.514, 2.565, 5.103], [5.9, 0.29, 11.736], [0.941, 9.92, 10.822], [6.831, 11.609, 2.479], [10.287, 4.849, 2.802], [11.896, 8.1, 2.905], [6.247, 7.652, 11.549], [4.217, 11.841, 8.264], [12.683, 2.168, 0.351], [3.912, 12.475, 4.77], [2.374, 0.508, 10.679], [7.033, 2.668, 1.393], [4.655, 5.009, 8.962], [6.806, 9.942, 9.398], [1.956, 2.267, 3.325], [8.412, 7.829, 4.27], [6.84, 10.68, 5.983], [9.173, 7.898, 0.869], [9.23, 1.962, 11.964], [11.045, 10.988, 0.509], [2.686, 8.487, 0.533], [1.509, 5.269, 1.357], [7.122, 1.41, 4.527], [10.326, 9.352, 10.152], [11.663, 12.762, 10.312], [4.654, 9.154, 3.452], [3.789, 3.351, 5.964], [5.841, 5.892, 5.208], [10.285, 11.97, 6.429], [9.55, 3.719, 8.625], [7.645, 6.627, 8.0], [0.474, 7.902, 7.858], [11.006, 6.074, 5.994], [0.789, 0.546, 7.238], [9.72, 5.554, 11.426], [0.542, 10.205, 5.58]], "Sb": [[9.139, 12.619, 10.809], [10.843, 3.425, 10.751], [7.948, 0.997, 8.383], [9.365, 7.814, 6.57], [11.712, 5.98, 8.425], [0.261, 11.838, 3.764], [0.811, 3.868, 8.366], [11.459, 8.782, 12.314], [5.952, 4.249, 7.009], [10.801, 10.302, 2.917]]}}, "run_times": ["a learned potential's quench at 0.5 K/ps in LAMMPS, 4 melts to a run, 4 runs (400 atoms): 7,122 to 7,160 s each on 4 vCPUs (AMD EPYC).", "a learned potential's quench of 6 small cells in LAMMPS (81 atoms): 266 s on 4 vCPUs (AMD EPYC).", "r²SCAN-D3 relaxation, 6 runs (80 to 83 atoms): 101 to 202 s each on 16 vCPUs (AMD EPYC).", "r²SCAN-D3 single point, 6 runs (80 to 83 atoms): 11 to 12 s each on 16 vCPUs (AMD EPYC).", "HSE06 single point, 6 runs (80 to 83 atoms): 23 to 33 s each on 16 vCPUs (AMD EPYC)."]}